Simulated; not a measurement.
{"series": "Reactions with SiH2 in the gas: insertion, at a precursor's Br", "what_changes": "the precursor, which may be a fragment of one or the product of its earlier exchanges, and may never have been made", "about": "These values are gathered from the members' own records, and the series may have further members that aren't given here. A pair of members is compared in the methods that have both. The methods disagree on it if two put it in opposite orders, each by more than any stated margin, and it's otherwise too close to tell if one is within that margin. Signs are counted likewise. A percentage is null where the mean size is within the margin. Agreement between methods doesn't show that they're right.", "quantities": [{"quantity": "the reaction's enthalpy at 298 K, in kJ/mol", "methods_and_checks": ["Single points in def2-TZVPD in PySCF, on ωB97X-D3(BJ) structures (or in a few cases ωB97X-V's) that the learned potential OrbMol-v2 proposed, with harmonic thermal terms. Each is one reaction of free molecules in the gas, which was listed by rule, and the pair may react faster in another way. Against measurements on small molecules, ωB97M-V missed three of our five marks. Its reaction enthalpies are off by 7 kJ/mol on average (8%) in 27 cases with no transition metal, which passed, and by 20 (24%) in 14 with one, which missed. Its 16 rates of abstraction are off threefold on average, which passed. Its 12 other rates are off twentyfold, and their changes between like cases by 106%, which missed. The worst are its only two of transition metals: Ti(NMe2)4 with NH3 is ten million times too slow, for no known reason, and Fe(CO)4 with H2, which changes spin, 20,000 times too fast. Its 20 activation energies are off by 7 kJ/mol (42%), which missed. In that order CCSD(T), which lacks that Ti case, is off by 6%, 16%, elevenfold, eightfold and 21%. Four more cases have no calculated rate. Nearly all the rates are of silanes and germanes, and none is of Mo, W, Ru, Rh or Ir, nor of an exchange between centres, a silylation, an addition to an oxo or a transfer of O."], "members": [{"member": "BBr3 + SiH2 → BBr2SiH2Br", "note": "Its own record has doubts.", "ωB97M-V": -232.4, "PW6B95-D3(BJ)": -243.8, "PBE0-D3(BJ)": -255.4, "r²SCAN-D4": -259.4}, {"member": "MoBr4 + SiH2 → Mo(SiH2Br)Br3 (MoBr4 as a triplet) (Mo(SiH2Br)Br3 as a triplet)", "note": "Its own record has doubts.", "ωB97M-V": -228.1, "PW6B95-D3(BJ)": -231.3, "PBE0-D3(BJ)": -244.5, "r²SCAN-D4": -240.7}, {"member": "MoO2Br2 + SiH2 → MoO2(SiH2Br)Br", "note": "Its own record has doubts.", "ωB97M-V": -196.3, "PW6B95-D3(BJ)": -202.5, "PBE0-D3(BJ)": -213.2, "r²SCAN-D4": -207.9}, {"member": "NbBr5 + SiH2 → Nb(SiH2Br)Br4", "note": "Its own record has doubts.", "ωB97M-V": -237.9, "PW6B95-D3(BJ)": -244.3, "PBE0-D3(BJ)": -249.4, "r²SCAN-D4": -237.0}, {"member": "ScBr3 + SiH2 → Sc(SiH2Br)Br2", "note": "Its own record has doubts.", "ωB97M-V": -165.4, "PW6B95-D3(BJ)": -178.4, "PBE0-D3(BJ)": -187.4, "r²SCAN-D4": -187.4}, {"member": "SiBr4 + SiH2 → SiH2BrSiBr3", "note": "Its own record has doubts.", "ωB97M-V": -229.7, "PW6B95-D3(BJ)": -246.0, "PBE0-D3(BJ)": -260.2, "r²SCAN-D4": -261.8}, {"member": "TaBr5 + SiH2 → Ta(SiH2Br)Br4", "note": "Its own record has doubts.", "ωB97M-V": -212.3, "PW6B95-D3(BJ)": -223.8, "PBE0-D3(BJ)": -229.4, "r²SCAN-D4": -221.0}, {"member": "TiBr4 + SiH2 → Ti(SiH2Br)Br3", "note": "Its own record has doubts.", "ωB97M-V": -164.9, "PW6B95-D3(BJ)": -165.1, "PBE0-D3(BJ)": -175.0, "r²SCAN-D4": -163.2}, {"member": "WBr5 + SiH2 → W(SiH2Br)Br4", "note": "Its own record has doubts.", "ωB97M-V": -262.2, "PW6B95-D3(BJ)": -269.3, "PBE0-D3(BJ)": -275.5, "r²SCAN-D4": -265.1}], "agreement": {"margin": 4.0, "all methods": {"on_each_member's_sign": {"agree": 9, "disagree": 0}, "on_each_pair's_order": {"agree": 29, "disagree": 2, "too_close_to_tell": 5}}, "PW6B95-D3(BJ) against ωB97M-V": {"on_each_member's_sign": {"agree": 9, "disagree": 0}, "on_each_pair's_order": {"agree": 31, "disagree": 0, "too_close_to_tell": 5}, "mean_difference": -8.37, "mean_absolute_difference_as_percent_of_the_mean_size": 3.9, "mean_absolute_difference_in_changes_between_members_as_percent_of_their_mean_size": 15.7}, "PBE0-D3(BJ) against ωB97M-V": {"on_each_member's_sign": {"agree": 9, "disagree": 0}, "on_each_pair's_order": {"agree": 31, "disagree": 2, "too_close_to_tell": 3}, "mean_difference": -17.9, "mean_absolute_difference_as_percent_of_the_mean_size": 8.3, "mean_absolute_difference_in_changes_between_members_as_percent_of_their_mean_size": 19.3}, "r²SCAN-D4 against ωB97M-V": {"on_each_member's_sign": {"agree": 9, "disagree": 0}, "on_each_pair's_order": {"agree": 29, "disagree": 2, "too_close_to_tell": 5}, "mean_difference": -12.7, "mean_absolute_difference_as_percent_of_the_mean_size": 6.2, "mean_absolute_difference_in_changes_between_members_as_percent_of_their_mean_size": 37.5}}}, {"quantity": "the enthalpy of the fastest path's highest saddle over the free reactants at 298 K, in kJ/mol", "methods_and_checks": ["Single points in def2-TZVPD in PySCF, on ωB97X-D3(BJ) structures (or in a few cases ωB97X-V's) that the learned potential OrbMol-v2 proposed, with harmonic thermal terms. Each is one reaction of free molecules in the gas, which was listed by rule, and the pair may react faster in another way. Against measurements on small molecules, ωB97M-V missed three of our five marks. Its reaction enthalpies are off by 7 kJ/mol on average (8%) in 27 cases with no transition metal, which passed, and by 20 (24%) in 14 with one, which missed. Its 16 rates of abstraction are off threefold on average, which passed. Its 12 other rates are off twentyfold, and their changes between like cases by 106%, which missed. The worst are its only two of transition metals: Ti(NMe2)4 with NH3 is ten million times too slow, for no known reason, and Fe(CO)4 with H2, which changes spin, 20,000 times too fast. Its 20 activation energies are off by 7 kJ/mol (42%), which missed. In that order CCSD(T), which lacks that Ti case, is off by 6%, 16%, elevenfold, eightfold and 21%. Four more cases have no calculated rate. Nearly all the rates are of silanes and germanes, and none is of Mo, W, Ru, Rh or Ir, nor of an exchange between centres, a silylation, an addition to an oxo or a transfer of O."], "members": [{"member": "MoO2Br2 + SiH2 → MoO2(SiH2Br)Br", "note": "Its own record has doubts.", "ωB97M-V": -188.8, "PW6B95-D3(BJ)": -197.8, "PBE0-D3(BJ)": -206.1, "r²SCAN-D4": -200.8}, {"member": "SiBr4 + SiH2 → SiH2BrSiBr3", "note": "Its own record has doubts.", "ωB97M-V": -14.0, "PW6B95-D3(BJ)": -30.9, "PBE0-D3(BJ)": -37.4, "r²SCAN-D4": -33.0}], "agreement": {"margin": 4.0, "all methods": {"on_each_member's_sign": {"agree": 2, "disagree": 0}, "on_each_pair's_order": {"agree": 1, "disagree": 0}}, "PW6B95-D3(BJ) against ωB97M-V": {"on_each_member's_sign": {"agree": 2, "disagree": 0}, "on_each_pair's_order": {"agree": 1, "disagree": 0}, "mean_difference": -12.9, "mean_absolute_difference_as_percent_of_the_mean_size": 12.8, "mean_absolute_difference_in_changes_between_members_as_percent_of_their_mean_size": 4.5}, "PBE0-D3(BJ) against ωB97M-V": {"on_each_member's_sign": {"agree": 2, "disagree": 0}, "on_each_pair's_order": {"agree": 1, "disagree": 0}, "mean_difference": -20.3, "mean_absolute_difference_as_percent_of_the_mean_size": 20.1, "mean_absolute_difference_in_changes_between_members_as_percent_of_their_mean_size": 3.5}, "r²SCAN-D4 against ωB97M-V": {"on_each_member's_sign": {"agree": 2, "disagree": 0}, "on_each_pair's_order": {"agree": 1, "disagree": 0}, "mean_difference": -15.5, "mean_absolute_difference_as_percent_of_the_mean_size": 15.3, "mean_absolute_difference_in_changes_between_members_as_percent_of_their_mean_size": 4.0}}}]}